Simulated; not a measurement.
{"formula": "Gd6CrSi2S14", "space_group": "P1", "property": "magnetic ground state among collinear orders", "method": {"name": "r²SCAN", "program": "dft", "known_error": "On insulators without a U in our tests, it told rightly whether a magnet has a net moment or is an antiferromagnet in 124 of 135, missed measured ordered moments by 0.4 μB on average, and gave an order to 9 of 22 that really have none. Its competing phases and elements may have used any of our builds. Put on one zero, their energies agreed within 0.13 meV per atom in nine of ten, but about one magnetic run in fifty ended in another state."}, "notes": ["The moments are spins alone, and a site's is that within a sphere whose radius is about 0.4 of its atom's shortest bond.", "A label such as Gd3 counts that element's sites, in the structure's order."], "caution": "Some of these results are doubtful; see the notes after them.", "structure": {"cell": {"a": 5.679, "b": 9.876, "c": 9.969, "alpha": 119.41, "beta": 90.36, "gamma": 90.02}, "sites": [["Gd", "1a", 0, 0, 0], ["Gd", "1a", 0.0018, 0.5193, 0.1018], ["Gd", "1a", 0.0045, 0.41, 0.5095], ["Gd", "1a", 0.5039, 0.2888, 0.7445], ["Gd", "1a", 0.5055, 0.8745, 0.2325], ["Gd", "1a", 0.5072, 0.7675, 0.6424], ["Cr", "1a", 0.23, 0.6428, 0.8695], ["Si", "1a", 0.0946, 0.9754, 0.5389], ["Si", "1a", 0.5874, 0.3118, 0.2038], ["S", "1a", 0.2189, 0.3091, 0.2021], ["S", "1a", 0.2398, 0.1219, 0.4591], ["S", "1a", 0.2399, 0.7502, 0.3965], ["S", "1a", 0.2409, 0.0559, 0.7627], ["S", "1a", 0.4628, 0.8838, 0.9602], ["S", "1a", 0.4636, 0.5569, 0.0249], ["S", "1a", 0.4798, 0.4786, 0.6141], ["S", "1a", 0.7258, 0.978, 0.5417], ["S", "1a", 0.7321, 0.2314, 0.98], ["S", "1a", 0.7346, 0.1636, 0.2811], ["S", "1a", 0.735, 0.5372, 0.3465], ["S", "1a", 0.98, 0.8091, 0.1286], ["S", "1a", 0.9964, 0.7269, 0.7141], ["S", "1a", 0.9986, 0.4016, 0.786]], "relaxed_in": "r²SCAN", "starting_structure": "a guess, made by putting other elements into another crystal's structure, and relaxing or resizing it with learned potentials"}, "values": {"magnetic_order": "antiferromagnetic", "kind_of_order_is_decided_in_this_method": true, "net_moment_μB_per_formula_unit": 0.0, "site_moments_μB": {"Gd3": [6.97, -6.97], "Gd2": [6.95, -6.95], "Gd1": [6.96, -6.96], "Gd6": [6.96, -6.96], "Gd4": [6.96, -6.96], "Gd5": [6.97, -6.97], "Cr": [3.28, -3.28], "S7": [0.04, -0.04], "S12": [0.04, -0.04]}, "list_of_orders": [{"order": "the ground state's order (spins opposed in all of the Cr–Cr pairs at 5.67 Å, all of the Gd–Gd pairs at 4.19 Å, half at 4.22 Å, none at 4.24 Å and 2/3 at 4.71 Å)", "energy_meV_per_magnetic_atom": -14.6}, {"order": "spins opposed in none of the Cr–Cr pairs at 5.67 Å, 1/3 of the Gd–Gd pairs at 4.19 Å, 1/3 at 4.22 Å, 1/3 at 4.24 Å and 1/3 at 4.71 Å", "energy_meV_per_magnetic_atom": -11.2}, {"order": "spins opposed in none of the Cr–Cr pairs at 5.67 Å, 2/3 of the Gd–Gd pairs at 4.19 Å, 2/3 at 4.22 Å, 2/3 at 4.24 Å and 2/3 at 4.71 Å", "energy_meV_per_magnetic_atom": -11.0}, {"order": "Cr opposed to Gd", "energy_meV_per_magnetic_atom": -5.7}, {"order": "parallel spins", "energy_meV_per_magnetic_atom": 0}]}, "ground_state": {"method": "r²SCAN", "program": "dft", "energy_above_hull_meV_per_atom": 0}, "notes_on_the_results": {"notes": ["By their coarse meshes of k-points, the list's energies can be several meV off.", "The crystal's relaxation began in space group P3 with 23 atoms in the primitive cell, and didn't keep that symmetry.", "Cr spins are opposed in all of the Cr–Cr pairs at 5.68 Å. Gd spins are opposed in all of the Gd2–Gd5 pairs at 4.18 Å and in none of the Gd3–Gd4 pairs at 4.20 Å.", "This is the lowest state found from 31 collinear starts. The list's distances and energies, per Gd or Cr atom, are from rougher runs with fewer k-points, on the structure to which parallel spins first relaxed. With the two compared states relaxed and with the full k-points, this state lies 8.3 meV per Gd or Cr atom below parallel spins. The list leaves out further states, from −10.9 up. In the list, the states at −5.7 and 0 are metals.", "Parallel spins gain 18.9 meV per Gd or Cr atom by a distortion that changes the crystal's symmetry, to which an opposed order led, and the comparison allows for that.", "Without a U, the gap in r²SCAN of a compound with moments on an open d shell can be several times too narrow."]}}